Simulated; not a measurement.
{"material": "P4/mmm TaRu(101) on F-43m GaP(110)", "family": "metals on semiconductors and insulators", "design": {"substrate": "GaP", "film": "TaRu", "fit": 1}, "method": "One abrupt interface between two stoichiometric slabs in vacuum, at 0 K, with the film strained to the substrate. Each crystal was relaxed beforehand in r²SCAN+rVV10 in VASP. The learned potential PET-MAD ranked its faces and endings, and with D3 chose the arrangement, and but for a ferromagnet set the film's thinning and inner displacements and each slab's far face, which DFT holds as they are. r²SCAN+rVV10 in our DFT code (PAW, 480 eV, dipole correction) relaxed up to 6 Å on each side of the interface, and the same atoms of each slab alone, for up to three pairs of endings. The values are those of the pair with the highest work of separation less what its two cuts cost in the potential. Band edges are those of the unstrained bulk crystals in HSE06, plus any spin–orbit shift from r²SCAN in VASP, lined up by the atoms' potentials in each slab's middle, and followed to the interface along any field there.", "check_against_measurements": {"summary": "The barriers were compared with published measurements on 249 pairs, whatever face was measured and with a pair's two barriers related by its measured gap, and were 0.45 eV off for electrons and 0.53 for holes (root mean square), with the largest misses on wide gaps. Their differences between two substrates under one metal beat predicting none, though for electrons only narrowly without the gaps of over 5 eV, but those between two metals on one substrate didn't: they were 0.44 eV off against 0.38, though 70% of those measured at 0.2 eV or more had the right sign. The works were compared with those of 62 pairs, mostly from liquid drops on ceramics or glass and then raised by 28% (the median by which the solid metals' calculated surface energies exceed their liquids' measured surface tensions), and were 0.76 J/m² too high on average, most of all on nitrides, SiC and diamond, and their differences were worse than predicting none (1.04 against 0.54 J/m²). The dipole is unchecked. Where two metals' barriers were calculated to differ by 0.65 eV or more, the measured difference was typically a third of that, so a ranking of metals is the calculation's, and may not hold in real contacts. The 25 electron barriers that were calculated at 0.6 eV or less, with 1.5 eV or more for holes, were 0.5 eV too low on average. About a fifth of the library was added after this comparison: most of its magnets, ordered alloys and semimetals, every crystal of over 24 atoms, and those with Pr, Nd or a noble gas. Eleven electron barriers with those metals, seven of them Cr's, were then 0.77 eV off, or 0.43 without Cr on BN, which was 2.2 eV too low. Three more were stopped unfinished.", "properties": {"electron barrier": {"bar": "missed, with an error in a change of substrate of 0.63 eV, against a bar of 0.40 and 1.31 for predicting no change", "least_change_taken_as_resolved": "0.65 eV"}, "hole barrier": {"bar": "missed, with an error in a change of substrate of 0.80 eV, against a bar of 0.40 and 1.71 for predicting no change", "least_change_taken_as_resolved": "0.8 eV"}}, "failed": {"a barrier's change between two metals on one substrate": "an error of 0.44 eV, against a bar of 0.40 and 0.38 for predicting no change", "work of separation": "an error in a change of 1.04 J/m², against a bar of 0.45 and 0.54 for predicting no change"}}, "known_limit": "Against measurements of liquid metals on crystals with a gap, this method's works of separation did worse than predicting no change. They are those of ideal, clean faces, and can be many times the measured ones, above all on diamond, SiC and nitrides. Our DFT code often warns that a k-mesh, which is shifted off Γ, lacks the crystal's symmetry. For 107 bulk crystals with that warning, the HSE06 gaps were within 0.1 eV of VASP's. Its effect on the slabs is untested.", "warnings": ["Nothing tests whether the two crystals would react, or whether this interface could be grown. Other faces, endings or oxygen contents can give very different values."], "substrate": {"formula": "GaP", "space_group": "F-43m", "lattice_lengths_A": [5.434, 5.434, 5.434], "face": "(110)", "cells_in_the_ending": 1, "outer_planes_before_relaxing": "GaP, GaP at 1.9 Å", "hse06_gap_eV": 2.21, "spin_orbit_coupling_included": true, "bare_ionisation_energy_eV": 5.75, "bare_electron_affinity_eV": 3.53}, "film": {"formula": "TaRu", "space_group": "P4/mmm", "lattice_lengths_A": [3.042, 3.042, 3.378], "face": "(101)", "cells_in_the_ending": 1, "outer_planes_before_relaxing": "TaRu, TaRu at 2.3 Å", "bare_work_function_eV": 4.6}, "fit": "3 cells of TaRu(101) on 2 of GaP(110), with [1-1-1] along [001], in 41.8 Å² and 76 atoms; the film is strained by +3.1% and −2.4% in the plane and −0.5% along its normal", "values": {"electron_barrier_eV": 0.81, "hole_barrier_eV": 1.4, "work_of_separation_J_per_m2": 2.78, "shortest_distance_across_A": 2.41, "interface_dipole_eV": 0.26}, "standard_errors": {}, "definitions": {"electron_barrier_eV": "The substrate's conduction edge less the Fermi level.", "hole_barrier_eV": "The Fermi level less the substrate's valence edge.", "work_of_separation_J_per_m2": "The energy to part the interface into two relaxed slabs, with the film still strained.", "shortest_distance_across_A": "The shortest distance between an atom of the substrate and one of the film.", "interface_dipole_eV": "How far joining raises the film's levels against the substrate's, from where a common vacuum level puts them."}, "search": ["the learned potential PET-MAD, with D3's dispersion, relaxed 32 placings, and has a work of separation of 3.06 J/m² for this one", "GaP ends, before relaxing and in one cell of its face, in GaP, GaP at 1.9 Å", "TaRu ends, before relaxing and in one cell of its face, in TaRu, TaRu at 2.3 Å"], "other_endings": [], "bonding": "shortest distance across 2.41 Å (Ru–P, the film's atom first); contacts within 1.17 times their covalent radii and 0.7 Å of both atoms' shortest: Ru–P 4.8 per nm² at 2.41–2.56 Å, Ru–Ga 4.8 per nm² at 2.45–2.59 Å, Ta–P 9.6 per nm² at 2.54–2.61 Å, Ta–Ga 7.2 per nm² at 2.68–3.03 Å", "structure": {"cell_A": [[0.0, 5.434, 0.0], [-7.685, 0.0, 0.0], [0.0, 0.0, 44.8]], "symbols": "Ga P Ga P Ga P Ga P Ga P Ga P Ga P Ga P Ga P Ga P Ga P Ga P Ga P Ga P Ga P Ga P Ga P Ga P Ga P Ga P Ta Ru Ta Ru Ta Ru Ta Ru Ta Ru Ta Ru Ta Ru Ta Ru Ta Ru Ta Ru Ta Ru Ta Ru Ta Ru Ta Ru Ta Ru Ta Ru Ta Ru Ta Ru", "substrate_atoms": 40, "positions_from_the_learned_potential_A": [[-1.93, 2.34, 7.58], [-3.85, 1.2, 6.98], [-3.84, 0.0, 9.03], [-1.92, 4.08, 9.12], [-1.92, 2.7, 11.05], [-3.84, 1.34, 11.01], [-3.84, 0.0, 12.95], [-1.92, 4.08, 12.95], [-1.92, 2.72, 14.87], [-3.84, 1.36, 14.87], [-3.84, 0.0, 16.79], [-1.92, 4.08, 16.79], [-1.92, 2.72, 18.71], [-3.84, 1.36, 18.71], [-3.83, 5.42, 20.59], [-1.92, 4.06, 20.66], [-1.89, 2.75, 22.61], [-3.82, 1.38, 22.49], [-3.92, 0.32, 24.52], [-2.01, 3.97, 24.67], [-5.77, 2.34, 7.58], [-0.01, 1.2, 6.98], [-0.0, 0.0, 9.03], [-5.77, 4.08, 9.12], [-5.76, 2.7, 11.05], [-0.0, 1.34, 11.01], [0.0, 0.0, 12.95], [-5.76, 4.08, 12.95], [-5.76, 2.72, 14.87], [0.0, 1.36, 14.87], [0.0, 0.0, 16.79], [-5.76, 4.08, 16.79], [-5.76, 2.72, 18.71], [0.0, 1.36, 18.71], [-0.01, 5.42, 20.59], [-5.77, 4.09, 20.63], [-5.77, 2.7, 22.5], [-7.68, 1.35, 22.5], [-7.61, 0.09, 24.44], [-5.9, 3.82, 24.59], [-2.74, 2.03, 37.82], [-5.3, 2.93, 37.6], [-4.03, 3.85, 35.56], [-4.03, 1.13, 35.54], [-2.77, 2.07, 33.3], [-5.33, 2.98, 33.3], [-4.06, 3.9, 31.09], [-4.07, 1.19, 31.08], [-2.8, 2.12, 28.85], [-5.38, 3.01, 28.83], [-4.05, 3.85, 26.4], [-4.11, 1.22, 26.82], [-5.3, 0.22, 37.82], [-0.18, 1.12, 37.6], [-6.59, 2.04, 35.56], [-6.59, 4.75, 35.54], [-5.33, 0.26, 33.3], [-0.21, 1.17, 33.3], [-6.62, 2.1, 31.08], [-6.63, 4.82, 31.07], [-5.34, 0.27, 28.84], [-0.22, 1.2, 28.84], [-6.6, 2.13, 26.43], [-6.63, 4.86, 26.81], [-0.18, 3.85, 37.82], [-2.74, 4.74, 37.6], [-1.46, 0.23, 35.56], [-1.46, 2.94, 35.54], [-0.21, 3.88, 33.3], [-2.77, 4.79, 33.3], [-1.51, 0.28, 31.07], [-1.5, 3.0, 31.08], [-0.24, 3.91, 28.82], [-2.79, 4.81, 28.84], [-1.56, 0.33, 26.54], [-1.46, 2.94, 26.76]], "relaxed_positions_A": [[-1.93, 2.34, 7.58], [-3.85, 1.2, 6.98], [-3.84, 0.0, 9.03], [-1.92, 4.08, 9.12], [-1.92, 2.7, 11.05], [-3.84, 1.34, 11.01], [-3.84, 0.0, 12.95], [-1.92, 4.08, 12.95], [-1.92, 2.72, 14.87], [-3.84, 1.36, 14.87], [-3.84, 0.0, 16.79], [-1.92, 4.08, 16.79], [-1.92, 2.72, 18.71], [-3.84, 1.36, 18.71], [-3.84, 5.42, 20.62], [-1.93, 4.05, 20.67], [-1.91, 2.76, 22.67], [-3.85, 1.38, 22.53], [-4.13, 0.33, 24.56], [-2.0, 3.95, 24.76], [-5.77, 2.34, 7.58], [-0.01, 1.2, 6.98], [-0.0, 0.0, 9.03], [-5.77, 4.08, 9.12], [-5.76, 2.7, 11.05], [-0.0, 1.34, 11.01], [0.0, 0.0, 12.95], [-5.76, 4.08, 12.95], [-5.76, 2.72, 14.87], [0.0, 1.36, 14.87], [0.0, 0.0, 16.79], [-5.76, 4.08, 16.79], [-5.76, 2.72, 18.71], [0.0, 1.36, 18.71], [-0.03, 5.43, 20.62], [-5.78, 4.1, 20.62], [-5.78, 2.72, 22.5], [-7.69, 1.35, 22.54], [-7.57, 0.12, 24.51], [-5.89, 3.72, 24.65], [-2.42, 1.58, 37.97], [-4.98, 2.48, 37.75], [-3.7, 3.39, 35.71], [-3.7, 0.67, 35.69], [-2.44, 1.62, 33.45], [-5.01, 2.53, 33.45], [-4.0, 3.83, 31.26], [-4.01, 1.15, 31.02], [-2.76, 2.11, 28.91], [-5.33, 2.98, 28.87], [-3.98, 3.83, 26.41], [-4.08, 1.15, 26.87], [-4.98, -0.23, 37.97], [0.15, 0.67, 37.75], [-6.26, 1.58, 35.71], [-6.26, 4.3, 35.69], [-5.01, -0.19, 33.45], [0.12, 0.71, 33.45], [-6.54, 2.02, 31.24], [-6.59, 4.75, 31.02], [-5.3, 0.23, 28.92], [-0.18, 1.16, 28.89], [-6.5, 2.11, 26.53], [-6.63, 4.86, 26.82], [0.15, 3.39, 37.97], [-2.41, 4.29, 37.75], [-1.14, -0.23, 35.71], [-1.14, 2.48, 35.69], [0.12, 3.43, 33.45], [-2.44, 4.34, 33.45], [-1.44, 0.21, 31.24], [-1.45, 2.95, 31.03], [-0.18, 3.87, 28.89], [-2.73, 4.78, 28.89], [-1.53, 0.25, 26.64], [-1.37, 2.81, 26.78]], "largest_force_eV_per_A": 0.025}, "run_times": ["structure search with the learned potential PET-MAD and D3 (76 atoms): 125 s on 16 vCPUs (AMD EPYC).", "r²SCAN+rVV10 potentials and edges of a bulk crystal in our DFT code (2 atoms): 3 s on 16 vCPUs (AMD EPYC).", "HSE06 band edges of a bulk crystal in our DFT code (2 atoms): 8 s on 16 vCPUs (Intel Xeon).", "r²SCAN+rVV10 relaxation of a slab in our DFT code, 3 runs (36 to 76 atoms): 19 to 281 s each on 16 vCPUs (AMD EPYC, Intel Xeon).", "r²SCAN+rVV10 single point of a slab in our DFT code, 3 runs (36 to 76 atoms): 29 to 86 s each on 16 vCPUs (AMD EPYC)."]}